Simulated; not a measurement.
{"series": "Diffusion of Ni in place of Ti, with one Ti vacancy, along grain boundaries of TiSi2 (C54)", "what_changes": "the boundary", "about": "These values are gathered from the members' own records, and the series may have further members that aren't given here. A pair of members is compared in the methods that have both. The methods disagree on it if two put it in opposite orders, each by more than any stated margin, and it's otherwise too close to tell if one is within that margin. Signs are counted likewise. A percentage is null where the mean size is within the margin. Agreement between methods doesn't show that they're right.", "quantities": [{"quantity": "migration barrier in the easiest direction, in eV", "methods_and_checks": ["r²SCAN forms and saddles in the DFT code, from a learned potential's search, with the other methods as single points on those structures, scaled to their own lattices. They're at 0 K, with one defect in a small periodic cell. Each migration barrier counts from the lowest state in its own cell, so a boundary that binds the mover can have a higher one than the crystal and still carry more. A migration barrier leaves out the cost of forming the defect. Antisites weren't sought beside a guest, while one of the host's own defects stands for any small group that was found with that atom less or more. Too few measurements could be compared to pass or fail our migration barriers in conducting compounds. The mean error of r²SCAN was 1.56 eV for 3 loosely measured activation energies of guests in films of TiN (205% of their size, with all of ours too high). Such measurements disagree widely, and a film may have open gaps between its grains."], "members": [{"member": "(011) twin boundary", "r²SCAN": 3.17, "PBEsol": 3.22, "RPBE": 2.98}, {"member": "(131) twin boundary", "note": "For Ni in place of Ti, with one Ti vacancy, at the boundary: in this narrow cell it can travel through its periodic image, by a closed row of displaced atoms or by leaving a part of itself behind, which is no lone defect's route. Such forms, and the hops whose proposed paths do so, were set aside. For Ni in place of Ti, with one Ti vacancy, at the boundary: its route along [10-1] passes a form with an atom on another element's site, and such routes weren't sought systematically. At the boundary a lone Ti vacancy's lowest route passes through antisites in r²SCAN. Those weren't sought systematically beside the guest, so the guest's barrier may be too high, and its values don't compare with that vacancy's.", "r²SCAN": 3.6, "PBEsol": 3.53, "RPBE": 3.25}, {"member": "(113) twin boundary", "note": "At the boundary a lone Ti vacancy's lowest route passes through antisites in r²SCAN. Those weren't sought systematically beside the guest, so the guest's barrier may be too high, and its values don't compare with that vacancy's.", "r²SCAN": 2.96, "PBEsol": 3.37, "RPBE": 2.88}], "agreement": {"margin": 0.05, "all methods": {"on_each_member's_sign": {"agree": 3, "disagree": 0}, "on_each_pair's_order": {"agree": 2, "disagree": 1}}, "PBEsol against r²SCAN": {"on_each_member's_sign": {"agree": 3, "disagree": 0}, "on_each_pair's_order": {"agree": 2, "disagree": 1}, "mean_difference": 0.13, "mean_absolute_difference_as_percent_of_the_mean_size": 5.4, "mean_absolute_difference_in_changes_between_members_as_percent_of_their_mean_size": 75.0}, "RPBE against r²SCAN": {"on_each_member's_sign": {"agree": 3, "disagree": 0}, "on_each_pair's_order": {"agree": 3, "disagree": 0}, "mean_difference": -0.207, "mean_absolute_difference_as_percent_of_the_mean_size": 6.4, "mean_absolute_difference_in_changes_between_members_as_percent_of_their_mean_size": 42.2}}}, {"quantity": "segregation energy of the lowest state, in eV (negative where it's bound)", "methods_and_checks": ["r²SCAN forms and saddles in the DFT code, from a learned potential's search, with the other methods as single points on those structures, scaled to their own lattices. They're at 0 K, with one defect in a small periodic cell. Each migration barrier counts from the lowest state in its own cell, so a boundary that binds the mover can have a higher one than the crystal and still carry more. A migration barrier leaves out the cost of forming the defect. Antisites weren't sought beside a guest, while one of the host's own defects stands for any small group that was found with that atom less or more. Too few measurements could be compared to pass or fail our migration barriers in conducting compounds. The mean error of r²SCAN was 1.56 eV for 3 loosely measured activation energies of guests in films of TiN (205% of their size, with all of ours too high). Such measurements disagree widely, and a film may have open gaps between its grains. The perfect crystal's energy, from which a segregation energy counts, is corrected to a cell of 384 sites, by r²SCAN's change there, in every method. "], "members": [{"member": "(011) twin boundary", "r²SCAN": -0.43, "PBEsol": -0.25, "RPBE": -0.34}, {"member": "(131) twin boundary", "note": "For Ni in place of Ti, with one Ti vacancy, at the boundary: in this narrow cell it can travel through its periodic image, by a closed row of displaced atoms or by leaving a part of itself behind, which is no lone defect's route. Such forms, and the hops whose proposed paths do so, were set aside. For Ni in place of Ti, with one Ti vacancy, at the boundary: its route along [10-1] passes a form with an atom on another element's site, and such routes weren't sought systematically. At the boundary a lone Ti vacancy's lowest route passes through antisites in r²SCAN. Those weren't sought systematically beside the guest, so the guest's barrier may be too high, and its values don't compare with that vacancy's.", "r²SCAN": -1.43, "PBEsol": -1.28, "RPBE": -1.24}, {"member": "(113) twin boundary", "note": "At the boundary a lone Ti vacancy's lowest route passes through antisites in r²SCAN. Those weren't sought systematically beside the guest, so the guest's barrier may be too high, and its values don't compare with that vacancy's.", "r²SCAN": -3.37, "PBEsol": -3.29, "RPBE": -2.99}], "agreement": {"margin": 0.05, "all methods": {"on_each_member's_sign": {"agree": 3, "disagree": 0}, "on_each_pair's_order": {"agree": 3, "disagree": 0}}, "PBEsol against r²SCAN": {"on_each_member's_sign": {"agree": 3, "disagree": 0}, "on_each_pair's_order": {"agree": 3, "disagree": 0}, "mean_difference": 0.137, "mean_absolute_difference_as_percent_of_the_mean_size": 7.8, "mean_absolute_difference_in_changes_between_members_as_percent_of_their_mean_size": 3.4}, "RPBE against r²SCAN": {"on_each_member's_sign": {"agree": 3, "disagree": 0}, "on_each_pair's_order": {"agree": 3, "disagree": 0}, "mean_difference": 0.22, "mean_absolute_difference_as_percent_of_the_mean_size": 12.6, "mean_absolute_difference_in_changes_between_members_as_percent_of_their_mean_size": 9.9}}}, {"quantity": "migration barrier in the easiest direction less the perfect crystal's, in eV", "methods_and_checks": ["r²SCAN forms and saddles in the DFT code, from a learned potential's search, with the other methods as single points on those structures, scaled to their own lattices. They're at 0 K, with one defect in a small periodic cell. Each migration barrier counts from the lowest state in its own cell, so a boundary that binds the mover can have a higher one than the crystal and still carry more. A migration barrier leaves out the cost of forming the defect. Antisites weren't sought beside a guest, while one of the host's own defects stands for any small group that was found with that atom less or more. Too few measurements could be compared to pass or fail our migration barriers in conducting compounds. The mean error of r²SCAN was 1.56 eV for 3 loosely measured activation energies of guests in films of TiN (205% of their size, with all of ours too high). Such measurements disagree widely, and a film may have open gaps between its grains."], "members": [{"member": "(011) twin boundary", "r²SCAN": -0.35, "PBEsol": -0.79, "RPBE": -0.51}, {"member": "(131) twin boundary", "note": "For Ni in place of Ti, with one Ti vacancy, at the boundary: in this narrow cell it can travel through its periodic image, by a closed row of displaced atoms or by leaving a part of itself behind, which is no lone defect's route. Such forms, and the hops whose proposed paths do so, were set aside. For Ni in place of Ti, with one Ti vacancy, at the boundary: its route along [10-1] passes a form with an atom on another element's site, and such routes weren't sought systematically. At the boundary a lone Ti vacancy's lowest route passes through antisites in r²SCAN. Those weren't sought systematically beside the guest, so the guest's barrier may be too high, and its values don't compare with that vacancy's.", "r²SCAN": 0.08, "PBEsol": -0.48, "RPBE": -0.25}, {"member": "(113) twin boundary", "note": "At the boundary a lone Ti vacancy's lowest route passes through antisites in r²SCAN. Those weren't sought systematically beside the guest, so the guest's barrier may be too high, and its values don't compare with that vacancy's.", "r²SCAN": -0.56, "PBEsol": -0.65, "RPBE": -0.62}], "agreement": {"margin": 0.05, "all methods": {"on_each_member's_sign": {"agree": 2, "disagree": 1}, "on_each_pair's_order": {"agree": 2, "disagree": 1}}, "PBEsol against r²SCAN": {"on_each_member's_sign": {"agree": 2, "disagree": 1}, "on_each_pair's_order": {"agree": 2, "disagree": 1}, "mean_difference": -0.363, "mean_absolute_difference_as_percent_of_the_mean_size": 110.1, "mean_absolute_difference_in_changes_between_members_as_percent_of_their_mean_size": 73.4}, "RPBE against r²SCAN": {"on_each_member's_sign": {"agree": 2, "disagree": 1}, "on_each_pair's_order": {"agree": 3, "disagree": 0}, "mean_difference": -0.183, "mean_absolute_difference_as_percent_of_the_mean_size": 55.6, "mean_absolute_difference_in_changes_between_members_as_percent_of_their_mean_size": 42.2}}}, {"quantity": "activation energy of that mover's dilute flux in the easiest direction less the perfect crystal's, in eV (with the segregation energy counted)", "methods_and_checks": ["r²SCAN forms and saddles in the DFT code, from a learned potential's search, with the other methods as single points on those structures, scaled to their own lattices. They're at 0 K, with one defect in a small periodic cell. Each migration barrier counts from the lowest state in its own cell, so a boundary that binds the mover can have a higher one than the crystal and still carry more. A migration barrier leaves out the cost of forming the defect. Antisites weren't sought beside a guest, while one of the host's own defects stands for any small group that was found with that atom less or more. Too few measurements could be compared to pass or fail our migration barriers in conducting compounds. The mean error of r²SCAN was 1.56 eV for 3 loosely measured activation energies of guests in films of TiN (205% of their size, with all of ours too high). Such measurements disagree widely, and a film may have open gaps between its grains. The perfect crystal's energy, from which a segregation energy counts, is corrected to a cell of 384 sites, by r²SCAN's change there, in every method. "], "members": [{"member": "(011) twin boundary", "r²SCAN": -0.77, "PBEsol": -1.05, "RPBE": -0.85}, {"member": "(131) twin boundary", "note": "For Ni in place of Ti, with one Ti vacancy, at the boundary: in this narrow cell it can travel through its periodic image, by a closed row of displaced atoms or by leaving a part of itself behind, which is no lone defect's route. Such forms, and the hops whose proposed paths do so, were set aside. For Ni in place of Ti, with one Ti vacancy, at the boundary: its route along [10-1] passes a form with an atom on another element's site, and such routes weren't sought systematically. At the boundary a lone Ti vacancy's lowest route passes through antisites in r²SCAN. Those weren't sought systematically beside the guest, so the guest's barrier may be too high, and its values don't compare with that vacancy's.", "r²SCAN": -1.34, "PBEsol": -1.77, "RPBE": -1.49}, {"member": "(113) twin boundary", "note": "At the boundary a lone Ti vacancy's lowest route passes through antisites in r²SCAN. Those weren't sought systematically beside the guest, so the guest's barrier may be too high, and its values don't compare with that vacancy's.", "r²SCAN": -3.93, "PBEsol": -3.93, "RPBE": -3.6}], "agreement": {"margin": 0.05, "all methods": {"on_each_member's_sign": {"agree": 3, "disagree": 0}, "on_each_pair's_order": {"agree": 3, "disagree": 0}}, "PBEsol against r²SCAN": {"on_each_member's_sign": {"agree": 3, "disagree": 0}, "on_each_pair's_order": {"agree": 3, "disagree": 0}, "mean_difference": -0.237, "mean_absolute_difference_as_percent_of_the_mean_size": 11.8, "mean_absolute_difference_in_changes_between_members_as_percent_of_their_mean_size": 13.6}, "RPBE against r²SCAN": {"on_each_member's_sign": {"agree": 3, "disagree": 0}, "on_each_pair's_order": {"agree": 3, "disagree": 0}, "mean_difference": 0.0333, "mean_absolute_difference_as_percent_of_the_mean_size": 9.3, "mean_absolute_difference_in_changes_between_members_as_percent_of_their_mean_size": 15.2}}}]}